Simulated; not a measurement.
{"series": "Pairs of Al on a site of Zr with a defect on a site of O in monoclinic ZrO2, at the charge 0", "what_changes": "the partner", "about": "These values are gathered from the members' own records, and the series may have further members that aren't given here. A pair of members is compared in the methods that have both. The methods disagree on it if two put it in opposite orders, each by more than any stated margin, and it's otherwise too close to tell if one is within that margin. Signs are counted likewise. A percentage is null where the mean size is within the margin. Agreement between methods doesn't show that they're right.", "quantities": [{"quantity": "the relaxation volume, in Å³", "methods_and_checks": ["Plane-wave PAW DFT, from supercells' stresses, with each method on its own lattice. Against measurements, and as a share of their mean size, HSE06 missed the volumes of 12 dopants in Si, Ge, GaAs and diamond by 20% on average, the pressure shifts of 16 levels in Si, Ge, GaAs and InP by 19%, and the traceless dipoles of 6 defects in Si and diamond by 26%, with every clear sign right. Most of those levels' shifts are largely the band's own. No other host was checked, and so no oxide or nitride."], "members": [{"member": "Cl on a site of O", "HSE06": 4.9, "DD-r²SCAN": 5.6, "r²SCAN": 5.8, "HSEsol": 4.8}, {"member": "F on a site of O", "HSE06": -3.1, "DD-r²SCAN": -2.6, "r²SCAN": -2.5}, {"member": "a vacancy of O", "HSE06": -3.3, "DD-r²SCAN": -2.4, "r²SCAN": -2.2}], "agreement": {"margin": 0.7, "all methods": {"on_each_member's_sign": {"agree": 3, "disagree": 0}, "on_each_pair's_order": {"agree": 2, "disagree": 0, "too_close_to_tell": 1}}, "DD-r²SCAN against HSE06": {"on_each_member's_sign": {"agree": 3, "disagree": 0}, "on_each_pair's_order": {"agree": 2, "disagree": 0, "too_close_to_tell": 1}, "mean_difference": 0.7, "mean_absolute_difference_as_percent_of_the_mean_size": 18.6, "mean_absolute_difference_in_changes_between_members_as_percent_of_their_mean_size": 4.9}, "r²SCAN against HSE06": {"on_each_member's_sign": {"agree": 3, "disagree": 0}, "on_each_pair's_order": {"agree": 2, "disagree": 0, "too_close_to_tell": 1}, "mean_difference": 0.867, "mean_absolute_difference_as_percent_of_the_mean_size": 23.0, "mean_absolute_difference_in_changes_between_members_as_percent_of_their_mean_size": 6.1}}}]}